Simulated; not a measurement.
{"solid": "HfI4", "about": "A crystal that was calculated as a possible film or rival in conductors' atomic layer deposition. It may be unstable, or no solid at these temperatures. It was relaxed from 2 structures of databases, of which the lowest goes on, with no shaking. At least one start is another compound's, with an element replaced. No other forms were searched, so this needn't be the lowest or the usual one.", "method": "Plane-wave PAW DFT, with no Hubbard U or spin–orbit coupling. rev-vdW-DF2 made the structures, and the other functionals are single points on those. Each energy had a search for lower electronic states, and is extrapolated to no smearing. optB88-vdW is close kin to rev-vdW-DF2, so their agreement shows little, and RPBE has no dispersion, which leaves layered and molecular crystals strained or unbound. Every functional's thermal terms come from rev-vdW-DF2's harmonic phonons (by phonopy), at a fixed volume, with no electronic, magnetic or configurational entropy. Melting, sublimation and other changes of phase are ignored.", "lab_check": "This sort of solid hasn't been checked against measurements here.", "formation_in_eV_an_atom": {"from": "solid Hf and I₂ as an ideal gas at 1 bar", "static_energy": {"rev-vdW-DF2": -1.213, "r²SCAN+rVV10": -1.344, "optB88-vdW": -1.292, "RPBE": -0.913}, "agreement_on_that": "The methods agree on the sign, and range over 0.43 eV an atom, or 36% of their mean.", "enthalpy_at_298_K": {"rev-vdW-DF2": -1.198, "r²SCAN+rVV10": -1.329, "optB88-vdW": -1.276, "RPBE": -0.898}, "free_energy_at_200_°C": {"rev-vdW-DF2": -0.901, "r²SCAN+rVV10": -1.032, "optB88-vdW": -0.979, "RPBE": -0.601}, "free_energy_at_300_°C": {"rev-vdW-DF2": -0.84, "r²SCAN+rVV10": -0.971, "optB88-vdW": -0.919, "RPBE": -0.541}, "free_energy_at_400_°C": {"rev-vdW-DF2": -0.781, "r²SCAN+rVV10": -0.912, "optB88-vdW": -0.86, "RPBE": -0.481}}, "in_rev-vdW-DF2": {"space_group": "C2/c (15)", "volume_in_Å³_an_atom": 41.04, "shortest_distances_in_Å": {"Hf–I": 2.703}, "structure": {"cell": {"a_Å": 8.42, "b_Å": 8.42, "c_Å": 12.936, "alpha": 108.375, "beta": 108.375, "gamma": 90.055}, "fractional_positions": "Hf 0.2159 0.9385 0.1248; Hf 0.9385 0.2159 0.6248; Hf 0.7841 0.0615 0.8752; Hf 0.0615 0.7841 0.3752; I 0.1784 0.9483 0.6204; I 0.7102 0.9436 0.6297; I 0.0564 0.2898 0.8703; I 0.1852 0.4331 0.6360; I 0.5669 0.8148 0.8640; I 0.2898 0.0564 0.3703; I 0.5826 0.3117 0.8854; I 0.0517 0.8216 0.8796; I 0.8148 0.5669 0.3640; I 0.4331 0.1852 0.1360; I 0.3117 0.5826 0.3854; I 0.6883 0.4174 0.6146; I 0.8216 0.0517 0.3796; I 0.4174 0.6883 0.1146; I 0.9483 0.1784 0.1204; I 0.9436 0.7102 0.1297"}, "other_forms": [{"space_group": "P2/c (13)", "higher_by_eV_an_atom": 0.001}], "phonons": {"atoms_in_the_supercell": 20, "highest_in_cm⁻¹_with_no_LO–TO_splitting": 182, "zero_point_energy_in_eV_an_atom": 0.016, "entropy_at_298_K_in_J/K_a_mole_of_formula_units": 260.6}}, "Kohn–Sham_gap_in_eV_on_the_k-mesh,_which_can_miss_the_band_edges_or_a_crossing": {"rev-vdW-DF2": 2.03, "r²SCAN+rVV10": 2.36, "optB88-vdW": 2.05, "RPBE": 2.15}, "doubts": ["Some of these results are doubtful; see the notes after them."], "notes_on_the_results": {"doubts": ["1.8% of its modes are imaginary, down to 22i cm⁻¹, so either this structure would distort or the supercell or its k-mesh is too small. They count as 50 cm⁻¹, which makes its entropy doubtful."]}, "run_times": ["rev-vdW-DF2 relaxation of a crystal, 2 runs (10 to 20 atoms): 16 to 30 s each on 16 vCPUs (AMD EPYC).", "rev-vdW-DF2 single point, with a search for lower electronic states, 2 runs (10 to 20 atoms): 15 to 19 s each on 16 vCPUs (AMD EPYC, Intel Xeon).", "r²SCAN+rVV10 single point, with a search for lower electronic states (20 atoms): 34 s on 16 vCPUs (AMD EPYC).", "optB88-vdW single point, with a search for lower electronic states (20 atoms): 21 s on 16 vCPUs (AMD EPYC).", "RPBE single point, with a search for lower electronic states (20 atoms): 24 s on 16 vCPUs (AMD EPYC).", "rev-vdW-DF2 forces for phonopy's finite displacements, in the DFT code (20 atoms): 303 s on 16 vCPUs (Intel Xeon)."]}